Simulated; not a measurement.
{"formula": "Fr3TlAs", "space_group": "Cmcm", "property": "plasma frequency and Fermi velocity", "method": {"name": "r²SCAN+rVV10", "program": "The DFT code and BoltzTraP2 26.3.1", "known_error": "In our tests on 28 metals, its plasma frequencies missed the measured ones by 13% in the median and were mostly too high, most of all in the magnets Fe and FeSn, at 1.7 and 2.6 times the measured."}, "notes": ["BoltzTraP2 interpolated the bands from 480 irreducible k-points. The sums over the Fermi surface are at 300 K, without spin–orbit coupling. The plasma frequency is Drude's, unscreened. All electrons are taken to have one mean free path λ, which isn't calculated. Correlations that make electrons heavier are left out.", "The remaining notes are on the crystal's structure and ground state.", "Nearly all the compounds of Fr from which the hull is built are copies of like elements' compounds, so a missing competing phase is likelier than usual."], "structure": {"cell": {"a": 11.279, "b": 15.868, "c": 5.681}, "sites": [["Fr", "4c", 0, 0.1242, 0.25], ["Fr", "8g", 0.1997, 0.3469, 0.25], ["Tl", "4c", 0, 0.5531, 0.25], ["As", "4c", 0, 0.7286, 0.25]], "relaxed_in": "r²SCAN+rVV10", "starting_structure": "a guess, made by putting other elements into another crystal's structure, with its cell estimated from like compounds, by learned potentials and a fit to DFT's volumes"}, "values": {"plasma_frequency_eV": 1.82, "rms_fermi_velocity_1e5_m_per_s": 3.43, "resistivity_times_mean_free_path_1e-16_ohm_m2": 55.0, "lowest_plasma_frequency_eV": 1.29, "highest_plasma_frequency_eV": 2.48, "resistivity_times_mean_free_path_along_best_axis_1e-16_ohm_m2": 34.5, "resistivity_times_mean_free_path_along_worst_axis_1e-16_ohm_m2": 86.3}, "ground_state": {"method": "r²SCAN+rVV10", "program": "dft", "energy_above_hull_meV_per_atom": 39, "magnetic_order": "none"}, "notes_on_the_results": {"notes": ["The plasma frequency is 2.48 eV along c, 1.47 along a and 1.29 along b, with a root mean square of 1.82. On their own k-mesh, these sums have 0.55 states per eV and atom at the Fermi level.", "The resistivity times λ is 34.5 × 10⁻¹⁶ Ω m² along c, 71.9 along a and 86.3 along b, with a harmonic mean of 55.0."]}, "run_times": {"this_property": ["r²SCAN+rVV10 single point with band energies, 7 runs (10 atoms, 96 k-points): from 15 s (bands at 33 k-points) to 94 s (bands at 320 k-points) on 16 vCPUs, summing to 5.7 min.", "BoltzTraP2, band interpolation and Boltzmann transport, 4 runs (10 atoms, 3 bands): from 2 s (33 irreducible k-points) to 2 s (480 irreducible k-points) on 4 vCPUs (Intel Xeon), summing to 8 s.", "Together these used 91 vCPU-minutes."]}}